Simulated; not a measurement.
{"property": "segregation of a dopant, solute or vacancy to a planar fault", "host": "GaSb", "host_structure": "zinc-blende", "fault": "coherent twin boundary on (1 1 1)", "guest": "interstitial H, at a charge of +1", "series": ["Interstitials at the coherent twin boundary on (1 1 1) in zinc-blende GaSb"], "definition": "A segregation energy is that of the cell with the guest at a site, less that with it at the reference, 7.1 Å from the fault's middle. A negative one means that the fault binds the guest. The twin is a rotated one, which keeps the crystal's polarity. The cell has a uniform background of opposite charge, and no free carriers. The record is for this charge alone, which needn't be the stable one. The fault is polar: in r²SCAN an electron's potential energy steps by −0.009 eV across it, as the height rises towards the cation face. So a positive guest lies 0.009 eV higher anywhere above the fault, until free carriers screen the step. Its energies are shifted to count from the crystal on the other side, with the repeated cell's own field taken out. Every method takes r²SCAN's step, so they agree more than they otherwise would.", "method": "r²SCAN, with plane waves and PAW, in a fixed periodic cell of 240 sites, in which the faults lie 18 Å apart and the guest 15.0 Å from its images. The learned potential PET-MAD, which knows no charge, relaxed 25 starts, in the empty spheres and bonds near the fault and far from it. r²SCAN relaxed every atom from 16 starts, among them the potential's lowest forms, shaken and without symmetry. The plane waves faded out smoothly about a cutoff of 510 eV, with Gaussian smearing of 0.01 eV, and energies are taken to zero width. The k-mesh was 2×2×1, shifted off Γ. The DFT code's search for lower electronic states ran on each final structure, and included magnetic ones. HSE06 and PBEsol repeated the main sites as single points on r²SCAN's structures, at 480 and 480 eV. The structures were scaled by 0.997 for PBEsol, which brings the pure host to that functional's own volume. There is no spin–orbit coupling, and no vibration or temperature. Neighbours are listed out to 3.24 Å, or to 1.22 times the nearest one's distance if that is more.", "known_errors": "No segregation energy has been checked against a measurement. Wider or longer cells moved ten guests' energies by 0.003 eV (3%) on average, and at most by 0.019. A search with about three times the starts, and harder shakes, changed one of 32 cases drawn at random by over 0.01 eV: an interstitial H, by 0.08. None of those guests had a lone pair.", "segregation_energy_on_the_lowest_site_found_in_the_fault's_own_layers_eV": {"r2SCAN": -0.06, "HSE06": -0.05, "PBEsol": -0.065}, "agreement": "The methods agree on the sign. They span 0.015, or 26% of their mean size.", "sites": [{"height_ang": -0.02, "segregation_energy_eV": {"r2SCAN": -0.06, "HSE06": -0.05, "PBEsol": -0.065}, "r2SCAN": {"neighbours_ang": "1 Sb at 1.775, 1 Ga at 1.792", "bader_charge_e": -0.38, "gap_on_a_mesh_that_misses_the_band_edges_eV": 0.8}}, {"height_ang": 0.4, "segregation_energy_eV": {"r2SCAN": 0.508}, "r2SCAN": {"neighbours_ang": "1 Sb at 1.719, 1 Ga at 2.814, 2 Sb at 3.017, 1 Ga at 3.034, 1 Ga at 3.039", "bader_charge_e": -0.31, "gap_on_a_mesh_that_misses_the_band_edges_eV": 0.56}}, {"height_ang": -1.77, "segregation_energy_eV": {"r2SCAN": -0.019}, "r2SCAN": {"neighbours_ang": "1 Sb at 1.771, 1 Ga at 1.785", "bader_charge_e": -0.38, "gap_on_a_mesh_that_misses_the_band_edges_eV": 0.76}}, {"height_ang": 1.79, "segregation_energy_eV": {"r2SCAN": 0.001}, "r2SCAN": {"neighbours_ang": "1 Sb at 1.763, 1 Ga at 1.799", "bader_charge_e": -0.38, "gap_on_a_mesh_that_misses_the_band_edges_eV": 0.73}}, {"height_ang": 3.53, "segregation_energy_eV": {"r2SCAN": 0.017}, "r2SCAN": {"neighbours_ang": "1 Sb at 1.768, 1 Ga at 1.786", "bader_charge_e": -0.39, "gap_on_a_mesh_that_misses_the_band_edges_eV": 0.79}}, {"height_ang": -3.57, "segregation_energy_eV": {"r2SCAN": 0.01}, "r2SCAN": {"neighbours_ang": "1 Sb at 1.765, 1 Ga at 1.789", "bader_charge_e": -0.38, "gap_on_a_mesh_that_misses_the_band_edges_eV": 0.84}}, {"height_ang": -5.31, "segregation_energy_eV": {"r2SCAN": 0.003}, "r2SCAN": {"neighbours_ang": "1 Sb at 1.768, 1 Ga at 1.787", "bader_charge_e": -0.38, "gap_on_a_mesh_that_misses_the_band_edges_eV": 0.79}}, {"height_ang": 6.63, "segregation_energy_eV": {"r2SCAN": 0.803}, "r2SCAN": {"neighbours_ang": "1 Ga at 1.611, 2 Ga at 2.711, 1 Ga at 2.714, 3 Sb at 3.063, 2 Sb at 3.142, 1 Sb at 3.148", "bader_charge_e": -0.44, "gap_on_a_mesh_that_misses_the_band_edges_eV": 0.0}}, {"height_ang": -7.11, "role": "the reference", "stands_at_eV": 0.0, "r2SCAN": {"neighbours_ang": "1 Sb at 1.768, 1 Ga at 1.788", "bader_charge_e": -0.38, "gap_on_a_mesh_that_misses_the_band_edges_eV": 0.81}}, {"height_ang": 7.73, "segregation_energy_eV": {"r2SCAN": 0.686}, "r2SCAN": {"neighbours_ang": "1 Sb at 1.713, 2 Ga at 2.877, 1 Ga at 2.897, 1 Sb at 2.958, 1 Sb at 2.966, 1 Sb at 2.981", "bader_charge_e": -0.29, "gap_on_a_mesh_that_misses_the_band_edges_eV": 0.49}}, {"height_ang": -8.85, "segregation_energy_eV": {"r2SCAN": 0.006}, "r2SCAN": {"neighbours_ang": "1 Sb at 1.768, 1 Ga at 1.787", "bader_charge_e": -0.38, "gap_on_a_mesh_that_misses_the_band_edges_eV": 0.81}}], "clean_fault_r2SCAN": {"energy_mJ_per_m2": 21.5, "expansion_along_the_normal_ang": 0.014, "volume_for_each_site_ang3": 28.85}, "perfect_crystal_r2SCAN": {"space_group": "F-43m (216)", "unstrained_cell_to_which_the_indices_refer": {"a_ang": 6.132, "b_ang": 6.132, "c_ang": 6.132, "alpha": 90.0, "beta": 90.0, "gamma": 90.0}, "bulk_modulus_at_fixed_shape_and_sites_GPa": 54, "unstrained_gap_eV": 0.42}, "structures_r2SCAN": {"about": "The atoms are those nearest the guest, in Å from it, with z along the fault's normal.", "cell_ang": [[13.009, -7.511, 0.0], [0.0, 15.021, 0.0], [0.0, 0.0, 35.433]], "at_a_height_of_-0.02_ang": ["H 0.000 0.000 0.000", "Sb -0.003 -0.002 1.775", "Ga -0.003 -0.003 -1.792", "Sb 2.228 1.286 -2.256", "Sb -0.004 -2.581 -2.255", "Sb -2.236 1.286 -2.255", "Ga 2.261 1.305 2.311", "Ga -0.004 -2.617 2.310", "Ga -2.268 1.305 2.310", "Ga 2.159 3.778 -1.317", "Ga 4.352 -0.020 -1.317", "Ga -2.165 3.779 -1.317", "Ga 2.191 -3.765 -1.317", "Ga -4.359 -0.020 -1.317", "Sb 2.164 3.771 1.356", "Ga -2.196 -3.766 -1.317", "Sb 4.348 -0.012 1.356", "Sb 2.182 -3.766 1.356", "Sb -2.170 3.772 1.356", "Sb -2.188 -3.766 1.356", "Sb -4.355 -0.012 1.356"], "at_the_reference": ["H 0.000 0.000 0.000", "Sb 0.002 0.001 1.768", "Ga 0.003 0.001 -1.788", "Sb -2.230 1.289 -2.246", "Sb 0.002 -2.577 -2.246", "Sb 2.234 1.289 -2.246", "Ga -2.261 -1.306 2.304", "Ga 0.002 2.616 2.302", "Ga 2.267 -1.307 2.303", "Ga -2.193 -3.758 -1.309", "Ga -4.351 -0.021 -1.308", "Ga -2.155 3.783 -1.309", "Ga 2.199 -3.759 -1.309", "Ga 2.160 3.783 -1.309", "Ga 4.357 -0.021 -1.309", "Sb -2.164 -3.771 1.348", "Sb -4.348 0.011 1.348", "Sb 2.168 -3.772 1.348", "Sb -2.182 3.763 1.348", "Sb 2.186 3.763 1.348", "Sb 4.352 0.011 1.348"]}, "run_times": ["r²SCAN relaxation of the perfect crystal, in the DFT code (2 atoms): 9 s on 8 vCPUs (AMD EPYC).", "r²SCAN relaxation of a fault, with single points of it and of the perfect crystal, in the DFT code, 2 runs (20 to 40 atoms): 244 to 371 s each on 16 vCPUs (AMD EPYC, Intel Xeon).", "a search of a guest's sites and forms on the learned potential PET-MAD (240 atoms): 138 s on 16 vCPUs (Intel Xeon).", "r²SCAN runs of the wide cell without a guest, in the DFT code, 2 runs (240 atoms): 83 to 748 s each on 16 vCPUs (AMD EPYC, Intel Xeon).", "r²SCAN relaxation and single point of a guest at one site, in the DFT code, 16 runs (241 atoms): 641 to 3,049 s each on 32 vCPUs (AMD EPYC, Intel Xeon).", "HSE06 single points on r²SCAN's structures, in the DFT code (241 atoms): 148 s on one H100.", "PBEsol search for the perfect crystal's volume, in the DFT code (2 atoms): 5 s on 8 vCPUs (AMD EPYC).", "PBEsol single points on r²SCAN's structures, in the DFT code, 2 runs (241 atoms): 25 s each on one H100."]}